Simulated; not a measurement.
{"formula": "TlBaNbSe4", "space_group": "P2_1/m", "property": "Bader charges", "method": {"name": "r²SCAN+rVV10, with Bader's analysis of the density", "program": "our DFT code", "known_error": "In our tests on over 100 crystals, our DFT code's and VASP's mean charges of an element differed by 0.01 e in the median, and by about 0.3 e at most, in perchlorates, where our DFT code's match a calculation with all the electrons."}, "notes": ["Sites are numbered by element in the order of the structure's list, and are given only where an element's atoms differ by 0.05 e or more.", "A Bader charge is not an oxidation state: in a salt it's usually smaller, and in an alloy it also counts how the atoms share the space.", "Our own script averages the atoms' charges, and gives any maximum of the density on a bond between two like atoms of a non-metal or metalloid to those atoms.", "The values leave out spin–orbit coupling.", "The remaining notes are on the crystal's structure and ground state.", "The gap in r²SCAN+rVV10 is typically 20 to 30% too narrow, by our tests."], "values": {"mean_charges_e": {"Tl": 0.63, "Ba": 1.47, "Nb": 1.66, "Se": -0.94}, "charges_of_unlike_sites_e": {"Se1": -1.0, "Se2": -0.91, "Se3": -0.92}, "mean_basin_volumes_Å3": {"Tl": 32.1, "Ba": 27.9, "Nb": 15.4, "Se": 37.5}}, "structure": {"cell": {"a": 7.345, "b": 7.139, "c": 9.041, "beta": 107.88}, "sites": [["Tl", "2e", 0.2219, 0.25, 0.4315], ["Ba", "2e", 0.2695, 0.25, 0.9518], ["Nb", "2e", 0.7002, 0.25, 0.7911], ["Se", "2e", 0.875, 0.25, 0.064], ["Se", "2e", 0.9067, 0.25, 0.6322], ["Se", "4f", 0.4861, 0.5118, 0.7341]], "relaxed_in": "r²SCAN+rVV10", "starting_structure": "a guess, made by putting other elements into another crystal's structure, and relaxing or resizing it with learned potentials"}, "ground_state": {"method": "r²SCAN+rVV10", "program": "our DFT code", "energy_above_hull_meV_per_atom": 14, "magnetic_order": "none"}, "run_times": {"this_property": ["Our DFT code, r²SCAN+rVV10 single point with Bader charges (14 atoms, 90 k-points): 28 s on 16 vCPUs (Intel Xeon)."]}}